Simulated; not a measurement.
{"formula": "ZrNi5Si", "space_group": "P4/mmm", "property": "orbital make-up of the electronic states", "method": {"name": "r²SCAN, with Löwdin's projections of the states", "program": "our DFT code", "known_error": "In our tests on 61 crystals, our DFT code and VASP agreed within 0.05 eV on a centre and 1 point on a share nine times in ten, but another choice of orbitals often changes a share by 10 to 60% of itself, and typically moves a centre by 0.1 eV, or by 0.3 for an early metal's d and 0.7 for a metal's p."}, "notes": ["Our DFT code projects the states on free atoms' orbitals, made orthogonal by Löwdin's method, and our own script averages over energy, so counts and shares are approximate.", "A shell's centre is the mean energy of the middle 80% of its filled states, over all its element's atoms, and its marks are the means around their 10% and 90% points. Its count includes its share of the bonds, so a formally empty shell has one too.", "Energies are from the Fermi level, and states are counted down to −12 eV, or −17 for Zr 4d and Si 3p. A shell may have gaps between its marks, so its centre is a mean and needn't be a level. Weight in a distant band can pull a mark far out, and the centre too.", "Densities of states are of both spins, and are converged to about 5%, except beside narrow peaks and in dips. Those at the Fermi level are averaged over about 0.1 eV, so beside a steep edge they take in its tail.", "The rest of the states lies in shells that aren't named, such as most elements' outer s, or in no orbital, as between the atoms. Most metals' empty p shells aren't projected on, so their neighbours' counts and shares take in part of that weight."], "structure": {"cell": {"a": 3.714, "c": 6.37}, "sites": [["Zr", "1a", 0, 0, 0], ["Ni", "1c", 0.5, 0.5, 0], ["Ni", "4i", 0, 0.5, 0.2925], ["Si", "1d", 0.5, 0.5, 0.5]], "relaxed_in": "r²SCAN", "starting_structure": "a guess, made by putting other elements into a known structure and scaling its cell"}, "values": {"filled_shells": {"Zr 4d": {"electrons_per_atom": 3.2, "centre_eV": -3.4, "lower_mark_eV": -5.2, "upper_mark_eV": -1.6}, "Ni 3d": {"electrons_per_atom": 8.9, "centre_eV": -2.49, "lower_mark_eV": -4.1, "upper_mark_eV": -1.3}, "Si 3p": {"electrons_per_atom": 3.2, "centre_eV": -4.71, "lower_mark_eV": -6.6, "upper_mark_eV": -1.7}}, "states_at_the_fermi_level_per_eV_per_atom": 0.28, "mean_states_per_eV_per_atom_in_ranges_from_the_fermi_level": {"−1.5 to 0 eV": 0.64, "−0.3 to 0 eV": 0.16, "0 to 0.3 eV": 0.48, "0 to 1.5 eV": 0.66}, "shares_at_the_fermi_level_percent": {"Ni 3d": 59, "Si 3p": 16, "Zr 4d": 6, "the rest": 19}, "states_at_the_fermi_level_per_eV_per_atom_of_its_element": {"Zr 4d": 0.12, "Ni 3d": 0.23, "Si 3p": 0.31}}, "ground_state": {"method": "r²SCAN", "program": "our DFT code", "energy_above_hull_meV_per_atom": 112, "magnetic_order": "none"}, "notes_on_the_results": {"notes": ["Within 1.5 eV of the Fermi level the density of states, per eV and atom and averaged over about 0.1 eV, is highest (2.31) at the lower end of that range. Within 1.5 eV of the Fermi level it is lowest (0.12) at −0.35 eV."]}, "run_times": {"this_property": ["Our DFT code, r²SCAN single point with density of states (7 atoms, 600 k-points, 3,564-point k-mesh for the density of states): 47 s on 4 vCPUs (AMD EPYC)."]}}